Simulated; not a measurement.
{"material": "C2/m TaSb₂(001) on P2₁/c HfO₂(11-1)", "family": "metals on semiconductors and insulators", "design": {"substrate": "HfO2", "film": "TaSb2", "fit": 1}, "method": "One abrupt interface between two stoichiometric slabs in vacuum, at 0 K, with the film strained to the substrate. Indices are on the axes of each space group's standard setting. Each crystal was relaxed beforehand in r²SCAN+rVV10 in VASP. The learned potential PET-MAD ranked its faces and endings, and with D3 chose the arrangement, and but for magnetic metals and some other magnets set the film's thinning and inner displacements and each slab's far face, which DFT holds as they are. r²SCAN+rVV10 in our DFT code (PAW, 480 eV, dipole correction) relaxed up to 6 Å on each side of the interface, and the same atoms of each slab alone, for up to three pairs of endings. The values are those of the pair with the highest work of separation less the cost of its two cuts, which is the potential's less what the bare slabs gain in DFT. Band edges are those of the unstrained bulk crystals in HSE06, plus any spin–orbit shift from r²SCAN in VASP, lined up by the atoms' potentials in each slab's middle, and followed to the interface along any field there.", "check_against_measurements": {"summary": "The barriers were compared with published measurements on 249 pairs, whatever face was measured and with a pair's two barriers related by its measured gap, and were 0.45 eV off for electrons and 0.53 for holes (root mean square), with the largest misses on wide gaps. Their differences between two substrates under one metal beat predicting none, though for electrons only narrowly without the gaps of over 5 eV, but those between two metals on one substrate didn't: they were 0.44 eV off against 0.38, though 70% of those measured at 0.2 eV or more had the right sign. The works were compared with those of 62 pairs, mostly from liquid drops on ceramics or glass and then raised by 28% (the median by which the solid metals' calculated surface energies exceed their liquids' measured surface tensions), and were 0.76 J/m² too high on average, most of all on nitrides, SiC and diamond, and their differences were worse than predicting none (1.04 against 0.54 J/m²). The dipole is unchecked. Where two metals' barriers were calculated to differ by 0.65 eV or more, the measured difference was typically a third of that, so a ranking of metals is the calculation's, and may not hold in real contacts. The 25 electron barriers that were calculated at 0.6 eV or less, with 1.5 eV or more for holes, were 0.5 eV too low on average. About a fifth of the library was added after this comparison: most of its magnets, ordered alloys and semimetals, every crystal of over 24 atoms, and those with Pr, Nd or a noble gas. Eleven electron barriers with those metals, seven of them Cr's, were then 0.77 eV off, or 0.43 without Cr on BN, which was 2.2 eV too low. Three more were stopped unfinished.", "properties": {"electron barrier": {"bar": "missed, with an error in a change of substrate of 0.63 eV, against a bar of 0.40 and 1.31 for predicting no change", "least_change_taken_as_resolved": "0.65 eV"}, "hole barrier": {"bar": "missed, with an error in a change of substrate of 0.80 eV, against a bar of 0.40 and 1.71 for predicting no change", "least_change_taken_as_resolved": "0.8 eV"}}, "failed": {"a barrier's change between two metals on one substrate": "an error of 0.44 eV, against a bar of 0.40 and 0.38 for predicting no change", "work of separation": "an error in a change of 1.04 J/m², against a bar of 0.45 and 0.54 for predicting no change"}}, "known_limit": "Against measurements of liquid metals on crystals with a gap, this method's works of separation did worse than predicting no change. They are those of ideal, clean faces, and can be many times the measured ones, above all on diamond, SiC and nitrides.", "warnings": ["Nothing tests how far the two crystals would react in time, or whether this interface could be grown. Other faces, endings or oxygen contents can give very different values."], "caution": "Some of these results are doubtful; see the notes after them.", "substrate": {"formula": "HfO2", "space_group": "P2_1/c", "lattice_lengths_A": [5.093, 5.17, 5.267], "face": "(11-1)", "cells_in_the_ending": 1, "outer_planes_before_relaxing": "O, O₂ at 0.5 Å, Hf₂O at 1.0 Å, Hf₂O at 1.4 Å", "on_the_relaxed_bare_face": "each element's outermost atom lies at a depth of 0.0 Å for O and 0.9 Å for Hf", "hse06_gap_eV": 5.67, "r2scan_rvv10_gap_without_spin_orbit_coupling_eV": 4.57, "spin_orbit_coupling_included": true, "bare_ionisation_energy_eV": 7.94, "bare_electron_affinity_eV": 2.28}, "film": {"formula": "TaSb2", "space_group": "C2/m", "lattice_lengths_A": [10.245, 3.672, 8.328], "face": "(001)", "cells_in_the_ending": 1, "outer_planes_before_relaxing": "Ta, Sb at 0.6 Å, Sb at 2.2 Å, Ta at 2.7 Å", "on_the_relaxed_bare_face": "each element's outermost atom lies at a depth of 0.0 Å for Sb and 0.2 Å for Ta", "note": "The lattice lengths are the unstrained crystal's, and the bare levels the strained film's.", "bare_work_function_eV": 3.77}, "fit": "5 cells of TaSb₂(001) on 2 of HfO₂(11-1), with [130] along [1-10], in 87.2 Å² and 204 atoms; the film is strained by −2.8% and −4.6% in the plane and +2.7% along its normal", "values": {"electron_barrier_eV": 1.54, "hole_barrier_eV": 4.12, "work_of_separation_J_per_m2": 1.53, "shortest_distance_across_A": 2.09, "interface_dipole_eV": -0.06}, "standard_errors": {}, "definitions": {"electron_barrier_eV": "The substrate's conduction edge less the Fermi level.", "hole_barrier_eV": "The Fermi level less the substrate's valence edge.", "work_of_separation_J_per_m2": "The energy to part the interface into two relaxed slabs, with the film still strained.", "shortest_distance_across_A": "The shortest distance between an atom of the substrate and one of the film.", "interface_dipole_eV": "How far joining raises the film's levels against the substrate's, from where a common vacuum level puts them."}, "search": ["the learned potential PET-MAD, with D3's dispersion, relaxed 48 placings of 3 pairs of endings, and has a work of separation of 1.76 J/m² for this one", "HfO₂ ends, before relaxing and in one cell of its face, in O, O₂ at 0.5 Å, Hf₂O at 1.0 Å, Hf₂O at 1.4 Å", "TaSb₂ ends, before relaxing and in one cell of its face, in Ta, Sb at 0.6 Å, Sb at 2.2 Å, Ta at 2.7 Å"], "other_endings": ["in the same DFT with TaSb₂ ending in Sb, Ta at 2.0 Å, Sb at 2.5 Å, which ranks 0.66 J/m² behind: electron barrier 2.37 eV, hole barrier 3.29 eV, dipole +0.08 eV and work of separation 0.69 J/m², with a bare work function of 4.73 eV for TaSb₂ and Sb–O nearest across (its joined cell's furthest atom, of Sb, moved 0.81 Å)", "in the same DFT with TaSb₂ ending in Sb, Sb at 0.5 Å, Ta at 2.5 Å, which ranks 1.12 J/m² behind: electron barrier 2.10 eV, hole barrier 3.56 eV, dipole +0.20 eV and work of separation 0.40 J/m², with a bare work function of 4.58 eV for TaSb₂ and Sb–O nearest across (its joined cell's furthest atom, of Sb, moved 0.83 Å)"], "bonding": "shortest distance across 2.09 Å (Ta–O, the film's atom first); contacts within 1.17 times their covalent radii and 0.7 Å of both atoms' shortest: Ta–O 9.2 per nm² at 2.09–2.40 Å, Ta–Hf 2.3 per nm² at 2.80–2.98 Å, Sb–Hf 5.7 per nm² at 2.98–3.60 Å", "structure": {"cell_A": [[3.217, 6.506, 0.0], [-10.186, 6.506, 0.0], [0.0, 0.0, 46.08]], "symbols": "O O O Hf O Hf Hf O Hf O O O O O O Hf O Hf Hf O Hf O O O O O O Hf O Hf Hf O Hf O O O O O O Hf O Hf Hf O Hf O O O O O O Hf O Hf Hf O Hf O O O O O O Hf O Hf Hf O Hf O O O O O O Hf O Hf Hf O Hf O O O O O O Hf O Hf Hf O Hf O O O O O O Hf O Hf Hf O Hf O O O O O O Hf O Hf Hf O Hf O O O O O O Hf O Hf Hf O Hf O O O O O O Hf O Hf Hf O Hf O O O Sb Sb Ta Sb Sb Ta Sb Sb Ta Sb Sb Ta Sb Sb Ta Sb Sb Ta Sb Sb Ta Sb Sb Ta Sb Sb Ta Sb Sb Ta Sb Sb Ta Sb Sb Ta Sb Sb Ta Sb Sb Ta Sb Sb Ta Sb Sb Ta Sb Sb Ta Sb Sb Ta Sb Sb Ta Sb Sb Ta", "substrate_atoms": 144, "positions_from_the_learned_potential_A": [[-2.35, 2.14, 6.74], [-2.09, 7.81, 7.19], [-0.62, 4.48, 7.29], [-0.6, 2.25, 7.64], [2.46, 6.66, 7.69], [-2.24, 5.87, 7.91], [1.16, 5.16, 8.2], [-3.62, 4.29, 7.85], [-0.5, 8.75, 8.17], [-0.28, 6.61, 8.7], [1.01, 3.19, 8.9], [-1.79, 2.4, 9.23], [-2.48, 6.13, 9.87], [1.46, 5.44, 10.26], [-0.75, 8.53, 10.47], [-0.53, 6.36, 10.8], [-0.71, 4.32, 10.95], [1.23, 3.39, 11.04], [-2.02, 2.76, 11.23], [-0.07, 1.84, 11.34], [2.94, 6.34, 11.5], [-3.51, 4.17, 11.8], [0.97, 7.25, 12.01], [-1.82, 6.46, 12.38], [1.02, 3.81, 13.05], [-1.77, 3.02, 13.42], [2.71, 6.12, 13.63], [-3.75, 3.93, 13.94], [-0.72, 8.41, 14.08], [1.21, 7.53, 14.2], [-2.02, 6.86, 14.37], [-0.08, 5.97, 14.49], [-0.28, 3.94, 14.63], [-0.03, 1.76, 14.94], [-2.25, 4.85, 15.15], [1.66, 4.06, 15.52], [-2.2, 1.42, 16.19], [-1.77, 7.13, 16.56], [-0.51, 3.72, 16.77], [-0.26, 1.54, 17.08], [2.76, 6.02, 17.22], [-2.0, 5.13, 17.34], [1.47, 4.46, 17.51], [-3.3, 3.57, 17.63], [-0.28, 8.05, 17.77], [-0.03, 5.87, 18.08], [-2.25, 8.96, 18.29], [-1.55, 1.66, 18.66], [-2.2, 5.53, 19.33], [1.71, 4.75, 19.72], [-0.51, 7.82, 19.91], [-0.26, 5.66, 20.19], [-0.47, 3.64, 20.45], [-2.02, 9.21, 20.46], [-1.76, 2.06, 20.63], [0.18, 1.17, 20.76], [-3.51, 5.65, 20.88], [-3.29, 3.45, 21.26], [1.23, 6.58, 21.47], [-1.56, 5.97, 21.8], [1.32, 3.08, 22.45], [-1.58, 2.26, 22.83], [-3.79, 5.37, 22.98], [-3.54, 3.26, 23.4], [-0.26, 7.78, 24.33], [1.63, 6.86, 23.64], [-1.66, 6.15, 23.76], [0.27, 5.35, 23.76], [-0.06, 3.33, 23.92], [0.34, 1.2, 24.3], [-1.94, 4.23, 24.28], [-4.94, 3.6, 24.88], [-5.83, 8.64, 6.74], [-8.79, 7.81, 7.19], [-4.1, 10.99, 7.29], [-4.09, 8.76, 7.64], [-4.24, 6.66, 7.69], [-8.94, 5.87, 7.91], [-5.54, 5.16, 8.2], [-7.11, 10.79, 7.85], [-7.2, 8.75, 8.17], [-6.99, 6.61, 8.7], [-2.48, 9.7, 8.9], [-5.27, 8.91, 9.23], [-9.18, 6.13, 9.87], [-5.25, 5.44, 10.26], [-7.45, 8.53, 10.47], [-7.23, 6.36, 10.8], [-4.19, 10.83, 10.95], [-2.26, 9.9, 11.04], [-5.5, 9.27, 11.23], [-3.56, 8.35, 11.34], [-3.76, 6.34, 11.5], [-7.0, 10.67, 11.8], [-5.73, 7.25, 12.01], [-8.52, 6.46, 12.38], [-5.68, 3.81, 13.05], [-5.26, 9.53, 13.42], [-3.99, 6.12, 13.63], [-7.23, 10.44, 13.94], [-7.42, 8.41, 14.08], [-5.49, 7.53, 14.2], [-8.72, 6.86, 14.37], [-6.78, 5.97, 14.49], [-3.76, 10.45, 14.63], [-3.51, 8.26, 14.94], [-5.73, 11.36, 15.15], [-5.04, 4.06, 15.52], [-5.68, 7.92, 16.19], [-8.47, 7.13, 16.56], [-3.99, 10.23, 16.77], [-3.75, 8.04, 17.08], [-3.94, 6.02, 17.22], [-5.49, 11.63, 17.34], [-5.23, 4.46, 17.51], [-6.78, 10.08, 17.63], [-6.98, 8.05, 17.77], [-6.73, 5.87, 18.08], [-8.95, 8.96, 18.29], [-5.04, 8.17, 18.66], [-5.68, 12.03, 19.33], [-5.01, 4.72, 19.72], [-7.22, 7.81, 19.93], [-6.97, 5.63, 20.2], [-3.94, 10.12, 20.45], [-8.7, 9.23, 20.43], [-5.24, 8.53, 20.63], [-3.34, 7.66, 20.71], [-6.98, 12.16, 20.9], [-6.71, 9.97, 21.22], [-5.5, 6.53, 21.47], [-8.24, 5.78, 21.87], [-2.22, 9.36, 22.54], [-4.99, 8.74, 22.86], [-7.2, 11.93, 23.05], [-6.98, 9.66, 23.3], [-7.11, 7.65, 23.61], [-5.17, 6.75, 23.65], [-8.5, 6.15, 23.82], [-6.59, 5.26, 24.22], [-3.55, 9.63, 24.1], [-3.24, 7.42, 24.47], [-5.57, 10.63, 24.56], [-8.2, 9.87, 25.02], [-7.58, 8.42, 39.34], [-5.15, 7.11, 38.54], [-7.16, 7.37, 36.56], [-6.16, 4.78, 35.99], [-5.25, 7.4, 34.34], [-7.69, 8.71, 33.75], [-6.23, 4.94, 31.75], [-7.17, 7.41, 31.19], [-5.87, 8.89, 29.17], [-4.82, 6.31, 28.74], [-7.14, 7.46, 26.93], [-5.75, 5.07, 26.25], [-4.15, 4.52, 39.34], [-1.71, 3.21, 38.54], [-3.73, 3.47, 36.56], [0.49, 7.39, 35.99], [-1.82, 3.5, 34.34], [-4.26, 4.81, 33.75], [0.42, 7.55, 31.75], [-3.74, 3.51, 31.19], [-2.35, 4.98, 29.23], [-1.35, 2.36, 28.61], [-3.65, 3.66, 27.18], [0.31, 7.62, 26.44], [-0.72, 0.62, 39.34], [-8.47, 5.81, 38.54], [2.92, 6.07, 36.56], [-6.27, 9.99, 35.99], [-8.58, 6.1, 34.34], [-0.83, 0.9, 33.75], [-6.34, 10.15, 31.75], [2.91, 6.11, 31.19], [-9.14, 7.56, 29.18], [-4.96, 11.51, 28.49], [2.7, 6.26, 26.83], [-6.56, 10.11, 26.42], [-4.26, 9.72, 39.34], [-1.82, 8.41, 38.54], [-3.84, 8.67, 36.56], [-2.84, 6.09, 35.99], [-1.93, 8.71, 34.34], [-4.36, 10.01, 33.75], [-2.91, 6.25, 31.75], [-3.85, 8.71, 31.19], [-5.73, 3.71, 29.19], [-1.56, 7.6, 28.6], [-3.97, 9.02, 27.01], [-3.23, 6.41, 26.44], [-0.82, 5.82, 39.34], [1.61, 4.51, 38.54], [-0.41, 4.77, 36.56], [0.6, 2.18, 35.99], [1.5, 4.8, 34.34], [-0.93, 6.11, 33.75], [0.52, 2.34, 31.75], [-0.42, 4.81, 31.19], [0.88, 6.27, 29.15], [-8.31, 10.2, 28.64], [-0.6, 5.01, 26.86], [0.66, 2.29, 26.45]], "relaxed_positions_A": [[-2.35, 2.14, 6.74], [-2.09, 7.81, 7.19], [-0.62, 4.48, 7.29], [-0.6, 2.25, 7.64], [2.46, 6.66, 7.69], [-2.24, 5.87, 7.91], [1.16, 5.16, 8.2], [-3.62, 4.29, 7.85], [-0.5, 8.75, 8.17], [-0.28, 6.61, 8.7], [1.01, 3.19, 8.9], [-1.79, 2.4, 9.23], [-2.48, 6.13, 9.87], [1.46, 5.44, 10.26], [-0.75, 8.53, 10.47], [-0.53, 6.36, 10.8], [-0.71, 4.32, 10.95], [1.23, 3.39, 11.04], [-2.02, 2.76, 11.23], [-0.07, 1.84, 11.34], [2.94, 6.34, 11.5], [-3.51, 4.17, 11.8], [0.97, 7.25, 12.01], [-1.82, 6.46, 12.38], [1.02, 3.81, 13.05], [-1.77, 3.02, 13.42], [2.71, 6.12, 13.63], [-3.75, 3.93, 13.94], [-0.72, 8.41, 14.08], [1.21, 7.53, 14.2], [-2.02, 6.86, 14.37], [-0.08, 5.97, 14.49], [-0.28, 3.94, 14.63], [-0.03, 1.76, 14.94], [-2.25, 4.85, 15.15], [1.66, 4.06, 15.52], [-2.2, 1.42, 16.19], [-1.77, 7.13, 16.56], [-0.51, 3.72, 16.77], [-0.26, 1.54, 17.08], [2.76, 6.02, 17.22], [-2.0, 5.13, 17.34], [1.47, 4.46, 17.51], [-3.3, 3.57, 17.63], [-0.28, 8.05, 17.77], [-0.03, 5.87, 18.08], [-2.25, 8.96, 18.29], [-1.55, 1.66, 18.66], [-2.2, 5.53, 19.33], [1.72, 4.73, 19.69], [-0.51, 7.85, 19.9], [-0.24, 5.66, 20.2], [-0.46, 3.65, 20.43], [-2.01, 9.22, 20.5], [-1.76, 2.05, 20.66], [0.2, 1.18, 20.76], [-3.52, 5.66, 20.89], [-3.27, 3.46, 21.27], [1.24, 6.57, 21.4], [-1.55, 5.99, 21.75], [1.34, 3.12, 22.44], [-1.56, 2.24, 22.83], [-3.78, 5.43, 22.97], [-3.51, 3.27, 23.43], [-0.28, 7.79, 24.26], [1.66, 6.88, 23.81], [-1.58, 6.19, 23.7], [0.3, 5.34, 23.69], [-0.08, 3.33, 23.91], [0.42, 1.23, 24.27], [-1.93, 4.29, 24.23], [-4.92, 3.62, 24.88], [-5.83, 8.64, 6.74], [-8.79, 7.81, 7.19], [-4.1, 10.99, 7.29], [-4.09, 8.76, 7.64], [-4.24, 6.66, 7.69], [-8.94, 5.87, 7.91], [-5.54, 5.16, 8.2], [-7.11, 10.79, 7.85], [-7.2, 8.75, 8.17], [-6.99, 6.61, 8.7], [-2.48, 9.7, 8.9], [-5.27, 8.91, 9.23], [-9.18, 6.13, 9.87], [-5.25, 5.44, 10.26], [-7.45, 8.53, 10.47], [-7.23, 6.36, 10.8], [-4.19, 10.83, 10.95], [-2.26, 9.9, 11.04], [-5.5, 9.27, 11.23], [-3.56, 8.35, 11.34], [-3.76, 6.34, 11.5], [-7.0, 10.67, 11.8], [-5.73, 7.25, 12.01], [-8.52, 6.46, 12.38], [-5.68, 3.81, 13.05], [-5.26, 9.53, 13.42], [-3.99, 6.12, 13.63], [-7.23, 10.44, 13.94], [-7.42, 8.41, 14.08], [-5.49, 7.53, 14.2], [-8.72, 6.86, 14.37], [-6.78, 5.97, 14.49], [-3.76, 10.45, 14.63], [-3.51, 8.26, 14.94], [-5.73, 11.36, 15.15], [-5.04, 4.06, 15.52], [-5.68, 7.92, 16.19], [-8.47, 7.13, 16.56], [-3.99, 10.23, 16.77], [-3.75, 8.04, 17.08], [-3.94, 6.02, 17.22], [-5.49, 11.63, 17.34], [-5.23, 4.46, 17.51], [-6.78, 10.08, 17.63], [-6.98, 8.05, 17.77], [-6.73, 5.87, 18.08], [-8.95, 8.96, 18.29], [-5.04, 8.17, 18.66], [-5.68, 12.03, 19.33], [-5.0, 4.72, 19.7], [-7.21, 7.82, 19.91], [-6.97, 5.64, 20.22], [-3.93, 10.13, 20.42], [-8.69, 9.24, 20.46], [-5.24, 8.54, 20.65], [-3.33, 7.67, 20.69], [-6.99, 12.17, 20.93], [-6.7, 9.98, 21.22], [-5.49, 6.54, 21.45], [-8.23, 5.78, 21.85], [-2.2, 9.36, 22.55], [-4.95, 8.77, 22.85], [-7.18, 11.96, 23.06], [-6.98, 9.67, 23.34], [-7.09, 7.66, 23.52], [-5.16, 6.78, 23.69], [-8.49, 6.19, 23.81], [-6.57, 5.3, 24.24], [-3.55, 9.63, 24.15], [-3.17, 7.43, 24.5], [-5.52, 10.67, 24.55], [-8.16, 9.87, 25.02], [-7.49, 8.44, 39.31], [-5.05, 7.13, 38.51], [-7.07, 7.39, 36.53], [-6.07, 4.81, 35.96], [-5.16, 7.43, 34.31], [-7.59, 8.73, 33.72], [-6.14, 4.97, 31.72], [-7.08, 7.43, 31.16], [-5.79, 8.9, 29.12], [-4.74, 6.32, 28.72], [-7.09, 7.5, 26.85], [-5.73, 5.08, 26.26], [-4.05, 4.54, 39.31], [-1.62, 3.23, 38.51], [-3.64, 3.49, 36.53], [0.58, 7.41, 35.96], [-1.73, 3.52, 34.31], [-4.16, 4.83, 33.72], [0.51, 7.57, 31.72], [-3.65, 3.53, 31.16], [-2.27, 5.03, 29.19], [-1.27, 2.39, 28.6], [-3.55, 3.71, 27.12], [0.49, 7.67, 26.43], [-0.62, 0.64, 39.31], [-8.38, 5.83, 38.51], [3.01, 6.09, 36.53], [-6.17, 10.01, 35.96], [-8.48, 6.12, 34.31], [-0.73, 0.92, 33.72], [-6.25, 10.17, 31.72], [3.0, 6.13, 31.16], [-9.06, 7.59, 29.13], [-4.83, 11.51, 28.5], [2.83, 6.28, 26.87], [-6.4, 10.15, 26.43], [-4.16, 9.74, 39.31], [-1.73, 8.43, 38.51], [-3.74, 8.69, 36.53], [-2.74, 6.11, 35.96], [-1.84, 8.73, 34.31], [-4.27, 10.03, 33.72], [-2.81, 6.27, 31.72], [-3.75, 8.73, 31.16], [-5.6, 3.72, 29.16], [-1.44, 7.61, 28.51], [-3.88, 9.03, 27.04], [-3.24, 6.42, 26.33], [-0.73, 5.84, 39.31], [1.7, 4.53, 38.51], [-0.31, 4.79, 36.53], [0.69, 2.2, 35.96], [1.59, 4.82, 34.31], [-0.84, 6.13, 33.72], [0.62, 2.36, 31.72], [-0.32, 4.83, 31.16], [0.99, 6.28, 29.12], [-8.22, 10.19, 28.62], [-0.47, 5.06, 26.83], [0.68, 2.3, 26.4]], "largest_force_eV_per_A": 0.057}, "notes_on_the_results": {"warnings": ["TaSb₂ has few states at its Fermi level, which its faces, strain or doping can therefore move, and it's calculated without spin–orbit coupling."]}, "run_times": ["structure search with the learned potential PET-MAD and D3 (204 atoms): 354 s on 16 vCPUs (Intel Xeon).", "r²SCAN+rVV10 potentials and edges of a bulk crystal in our DFT code (12 atoms): 13 s on 16 vCPUs (AMD EPYC).", "HSE06 band edges of a bulk crystal in our DFT code (12 atoms): 9 s on 16 vCPUs (AMD EPYC).", "r²SCAN+rVV10 relaxation of a slab in our DFT code, 7 runs (60 to 204 atoms): 65 to 1,575 s each on 16 vCPUs (AMD EPYC).", "r²SCAN+rVV10 single point of a slab in our DFT code, 4 runs (144 to 204 atoms): 251 to 795 s each on 60 vCPUs (AMD EPYC, Intel Xeon).", "r²SCAN+rVV10 single point of a slab in our DFT code, 3 runs (60 atoms): 183 to 240 s each on 16 vCPUs (AMD EPYC, Intel Xeon)."]}